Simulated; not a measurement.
{"material": "amorphous Si₇₉Sc₂₁ oxynitride with 19% N", "family": "silicate, aluminate and oxynitride glasses", "design": {"Al": 0, "Mg": 0, "Sr": 0, "La": 0, "Y": 0, "Sc": 21, "Ta": 0, "Ti": 0, "nitrogen": 19}, "nominal_atomic_percent": {"Si": 28.93, "Sc": 7.69, "O": 51.34, "N": 12.04}, "method": "One small cell of this glass, which a learned potential quenched from the melt. r²SCAN in the DFT code relaxed the atoms without spin, in a cell whose volume the potential had set, and HSE06 was run on the result. A gap lies between a cell's highest filled and lowest empty levels at Γ, so tail and defect states count. The formation energy is from the elements' crystals and O₂ and N₂ molecules, with no correction. The quench is many orders of magnitude faster than any real melt's, and the glass has no hydrogen or pores, so a deposited film may be denser or lighter. This composition may crystallise, unmix or lose nitrogen when it is really melted.", "check_against_measurements": "None of these values has been checked against measurements.", "atoms_in_the_cell": {"N": 9, "O": 41, "Sc": 7, "Si": 22}, "shows_crystalline_order": false, "formation_energy_ev_per_atom": -2.685, "r2scan_gap_ev": 3.534, "hse06_gap_ev": 4.704, "relaxation": {"converged": true, "steps": 8, "energy_change_ev": -0.168, "largest_force_left_ev_per_angstrom": 0.022}, "structure_from_the_learned_potential": {"cubic_cell_side_angstrom": 10.183, "positions_angstrom": {"N": [[9.464, 6.453, 6.647], [6.392, 2.12, 0.675], [1.168, 3.989, 7.801], [6.737, 7.913, 2.479], [9.482, 5.417, 9.351], [2.13, 0.244, 7.237], [1.535, 4.026, 0.272], [1.183, 4.579, 2.745], [8.349, 3.318, 8.264]], "O": [[4.25, 9.221, 2.402], [6.978, 4.612, 0.232], [0.617, 4.17, 5.279], [3.143, 5.065, 4.447], [2.946, 0.239, 4.549], [0.551, 9.102, 0.209], [4.604, 1.049, 6.485], [3.316, 2.488, 9.136], [5.752, 3.332, 7.984], [8.405, 0.229, 0.175], [7.049, 2.023, 6.029], [9.062, 3.378, 1.034], [2.632, 2.132, 2.025], [5.677, 5.051, 3.792], [8.902, 7.717, 4.294], [7.711, 4.779, 5.36], [1.411, 8.824, 2.772], [3.39, 8.919, 9.366], [5.506, 1.371, 4.008], [0.374, 9.008, 5.763], [0.636, 1.265, 9.642], [4.108, 6.862, 2.802], [6.748, 7.131, 5.907], [1.527, 6.842, 0.974], [2.533, 2.518, 5.865], [3.628, 5.021, 9.108], [6.969, 1.012, 8.36], [1.2, 6.717, 4.686], [1.514, 6.686, 8.218], [3.833, 4.39, 1.914], [6.413, 9.62, 5.713], [5.78, 9.823, 10.125], [5.505, 8.263, 7.913], [7.169, 5.741, 7.938], [0.108, 1.663, 6.354], [9.432, 7.449, 1.776], [4.952, 7.449, 0.379], [4.234, 8.072, 5.536], [7.317, 3.341, 2.909], [9.698, 9.815, 8.034], [8.224, 5.65, 2.907]], "Sc": [[5.105, 3.571, 9.726], [2.553, 0.589, 9.184], [3.988, 0.956, 2.909], [2.819, 6.855, 9.651], [2.961, 8.378, 4.013], [10.022, 3.119, 9.43], [10.106, 5.341, 1.279]], "Si": [[5.009, 8.642, 9.383], [7.46, 3.272, 1.285], [8.175, 7.326, 2.886], [7.768, 6.022, 6.442], [2.263, 3.693, 1.787], [5.196, 7.918, 2.017], [5.655, 8.277, 6.249], [1.501, 5.101, 4.284], [4.207, 5.287, 3.248], [7.929, 4.801, 9.0], [0.724, 8.153, 1.518], [7.058, 2.464, 7.593], [3.06, 0.968, 6.021], [9.805, 10.16, 9.607], [0.505, 0.085, 6.802], [0.256, 5.741, 7.949], [10.068, 7.496, 5.389], [6.905, 0.794, 9.957], [1.061, 3.03, 6.33], [2.438, 3.894, 9.028], [7.241, 4.678, 3.817], [5.927, 0.971, 5.498]]}}, "structure_relaxed_by_dft": {"cubic_cell_side_angstrom": 10.183, "positions_angstrom": {"N": [[9.428, 6.432, 6.637], [6.392, 2.137, 0.624], [1.134, 4.015, 7.799], [6.757, 7.921, 2.45], [9.464, 5.427, 9.349], [2.119, 0.216, 7.237], [1.523, 4.002, 0.271], [1.196, 4.586, 2.739], [8.33, 3.285, 8.293]], "O": [[4.283, 9.241, 2.424], [6.956, 4.611, 0.214], [0.636, 4.134, 5.265], [3.137, 5.087, 4.453], [2.956, 0.255, 4.56], [0.559, 9.091, 0.222], [4.608, 1.02, 6.524], [3.284, 2.531, 9.086], [5.733, 3.279, 8.027], [8.449, 0.285, 0.184], [7.038, 2.024, 6.063], [9.053, 3.368, 1.027], [2.699, 2.142, 1.991], [5.675, 5.106, 3.767], [8.882, 7.732, 4.296], [7.689, 4.769, 5.336], [1.452, 8.777, 2.766], [3.45, 8.983, 9.357], [5.491, 1.38, 4.053], [0.365, 8.994, 5.77], [0.67, 1.24, 9.583], [4.102, 6.899, 2.816], [6.724, 7.111, 5.883], [1.548, 6.842, 0.908], [2.537, 2.5, 5.903], [3.589, 5.069, 9.103], [6.958, 0.954, 8.365], [1.16, 6.699, 4.69], [1.474, 6.72, 8.174], [3.824, 4.426, 1.917], [6.445, 9.624, 5.743], [5.861, 9.774, 0.009], [5.546, 8.261, 7.937], [7.138, 5.69, 7.914], [0.104, 1.653, 6.397], [9.469, 7.421, 1.792], [4.936, 7.449, 0.382], [4.251, 8.099, 5.558], [7.263, 3.358, 2.872], [9.677, 9.777, 8.043], [8.231, 5.648, 2.905]], "Sc": [[5.081, 3.619, 9.726], [2.577, 0.634, 9.142], [4.004, 0.968, 2.932], [2.792, 6.926, 9.564], [2.98, 8.407, 4.05], [10.003, 3.073, 9.441], [10.126, 5.312, 1.26]], "Si": [[5.051, 8.643, 9.41], [7.453, 3.278, 1.258], [8.189, 7.323, 2.877], [7.735, 5.998, 6.431], [2.27, 3.691, 1.778], [5.204, 7.931, 2.02], [5.677, 8.287, 6.266], [1.496, 5.1, 4.284], [4.195, 5.321, 3.246], [7.926, 4.786, 8.995], [0.752, 8.127, 1.522], [7.051, 2.416, 7.634], [3.074, 0.956, 6.044], [9.827, 10.147, 9.61], [0.483, 0.068, 6.82], [0.224, 5.742, 7.949], [10.04, 7.487, 5.387], [6.929, 0.789, 9.97], [1.064, 3.018, 6.344], [2.405, 3.938, 9.014], [7.226, 4.684, 3.788], [5.931, 0.964, 5.532]]}}, "run_times": ["a learned potential's quench at 7 K/ps in LAMMPS, 4 melts to a run, 4 runs (396 to 401 atoms): 3,488 to 4,050 s each on 4 vCPUs (AMD EPYC, Intel Xeon).", "a learned potential's quench of 6 small cells in LAMMPS (82 atoms): 240 s on 4 vCPUs (AMD EPYC).", "r²SCAN relaxation, 6 runs (79 to 82 atoms): 25 to 121 s each on 16 vCPUs (AMD EPYC, Intel Xeon).", "r²SCAN single point, 6 runs (79 to 82 atoms): 5 to 19 s each on 16 vCPUs (AMD EPYC, Intel Xeon).", "HSE06 single point, 6 runs (79 to 82 atoms): 16 to 45 s each on 16 vCPUs (AMD EPYC, Intel Xeon)."]}